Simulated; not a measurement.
{"series": "Paramagnetic pairs with an interstitial O in 4H-SiC, at the charge 0", "what_changes": "its partner (a small v is a vacancy)", "about": "These values are gathered from the members' own records, and the series may have further members that aren't given here. A pair of members is compared in the methods that have both. The methods disagree on it if two put it in opposite orders, each by more than any stated margin, and it's otherwise too close to tell if one is within that margin. Signs are counted likewise. A percentage is null where the mean size is within the margin. Agreement between methods doesn't show that they're right.", "quantities": [{"quantity": "the principal hyperfine coupling of ¹³C, for the shell and along the axis where it's largest in HSE06, in MHz", "methods_and_checks": ["These are calculated by DFT in VASP, in HSE06, a dielectric-dependent PBE0, r²SCAN and PBEsol, all at HSE06's static structure, with no spin–orbit coupling. Even in the hybrids, a small isotropic part can be off by tens of per cent or more for that reason, as each record's tests on radicals show. Each cell has one k-point. For the same spin density a coupling goes as 1/S. Against measured couplings, HSE06's median error in size was 7% for nuclei other than transition-metal guests' own, which passed our check, and 39% for those, which missed it: d³ and d⁵ ions were too small, and the d⁷ and d⁸ ions of Co, Ni and Cu too large."], "members": [{"member": "Al_Si, S = 1/2", "note": "on the quasi-cubic site of Si", "HSE06": 212.0, "DD-PBE0": 200.0, "r²SCAN": 267.0, "PBEsol": 171.0}, {"member": "As_Si, S = 1/2", "note": "on the quasi-cubic site of Si; never the lowest charge; its spin is spread widely. In PBEsol this coupling differs between the one k-point and a mesh by 36% of the larger.", "HSE06": 47.4, "DD-PBE0": 46.6, "r²SCAN": 49.6, "PBEsol": 42.6}, {"member": "B_C, S = 1/2", "note": "on the hexagonal site of C; never the lowest charge", "HSE06": 109.0, "DD-PBE0": 107.0, "r²SCAN": 117.0, "PBEsol": 102.0}, {"member": "B_Si, S = 1/2", "note": "on the hexagonal site of Si", "HSE06": 216.0, "DD-PBE0": 205.0, "r²SCAN": 270.0, "PBEsol": 179.0}, {"member": "Cl_C, S = 1/2", "note": "on the quasi-cubic site of C. In PBEsol this coupling differs between the one k-point and a mesh by 16% of the larger.", "HSE06": 63.2, "DD-PBE0": 62.4, "r²SCAN": 66.6, "PBEsol": 59.1}, {"member": "F_C, S = 1/2", "note": "on the quasi-cubic site of C; its spin is spread widely. In PBEsol this coupling differs between the one k-point and a mesh by 23% of the larger.", "HSE06": 17.6, "DD-PBE0": 17.6, "r²SCAN": 17.9, "PBEsol": 17.9}, {"member": "F_i, S = 1/2", "note": "never the lowest charge", "HSE06": 241.0, "DD-PBE0": 228.0, "r²SCAN": 298.0, "PBEsol": 199.0}, {"member": "Ga_Si, S = 1/2", "note": "on the quasi-cubic site of Si", "HSE06": 213.0, "DD-PBE0": 202.0, "r²SCAN": 269.0, "PBEsol": 175.0}, {"member": "H_i, S = 1/2", "note": "never the lowest charge. In PBEsol this coupling differs between the one k-point and a mesh by 15% of the larger.", "HSE06": 36.0, "DD-PBE0": 34.8, "r²SCAN": 38.7, "PBEsol": 31.1}, {"member": "N_C, S = 1/2", "note": "on the quasi-cubic site of C; never the lowest charge. In PBEsol this coupling differs between the one k-point and a mesh by 15% of the larger.", "HSE06": 35.2, "DD-PBE0": 32.8, "r²SCAN": 38.6, "PBEsol": 25.8}, {"member": "N_i, S = 1/2", "note": "never the lowest charge", "HSE06": -36.2, "DD-PBE0": -34.2, "PBEsol": -26.7}, {"member": "P_C, S = 1/2", "note": "on the quasi-cubic site of C; its one k-point may be rough; never the lowest charge; its spin is spread widely. In PBEsol this coupling differs between the one k-point and a mesh by 38% of the larger.", "HSE06": 56.7, "DD-PBE0": 55.2, "r²SCAN": 60.0, "PBEsol": 50.6}, {"member": "P_Si, S = 1/2", "note": "on the hexagonal site of Si; never the lowest charge. In PBEsol this coupling differs between the one k-point and a mesh by 16% of the larger.", "HSE06": 77.7, "DD-PBE0": 73.4, "r²SCAN": 81.0, "PBEsol": 61.5}, {"member": "Sc_Si, S = 1/2", "note": "on the quasi-cubic site of Si", "HSE06": 191.0, "DD-PBE0": 178.0, "r²SCAN": 244.0, "PBEsol": 146.0}]}, {"quantity": "the principal hyperfine coupling of ²⁹Si, for the shell and along the axis where it's largest in HSE06, in MHz", "methods_and_checks": ["These are calculated by DFT in VASP, in HSE06, a dielectric-dependent PBE0, r²SCAN and PBEsol, all at HSE06's static structure, with no spin–orbit coupling. Even in the hybrids, a small isotropic part can be off by tens of per cent or more for that reason, as each record's tests on radicals show. Each cell has one k-point. For the same spin density a coupling goes as 1/S. Against measured couplings, HSE06's median error in size was 7% for nuclei other than transition-metal guests' own, which passed our check, and 39% for those, which missed it: d³ and d⁵ ions were too small, and the d⁷ and d⁸ ions of Co, Ni and Cu too large."], "members": [{"member": "Al_Si, S = 1/2", "note": "on the quasi-cubic site of Si", "HSE06": -53.6, "DD-PBE0": -54.7, "r²SCAN": -57.0, "PBEsol": -57.0}, {"member": "As_Si, S = 1/2", "note": "on the quasi-cubic site of Si; never the lowest charge; its spin is spread widely. In PBEsol this coupling differs between the one k-point and a mesh by 12% of the larger.", "HSE06": -150.0, "DD-PBE0": -142.0, "r²SCAN": -153.0, "PBEsol": -127.0}, {"member": "B_C, S = 1/2", "note": "on the hexagonal site of C; never the lowest charge. In PBEsol this coupling differs between the one k-point and a mesh by 14% of the larger.", "HSE06": -92.4, "DD-PBE0": -90.5, "r²SCAN": -97.7, "PBEsol": -89.6}, {"member": "B_Si, S = 1/2", "note": "on the hexagonal site of Si", "HSE06": 34.5, "DD-PBE0": 31.3, "r²SCAN": 34.9, "PBEsol": 24.7}, {"member": "Cl_C, S = 1/2", "note": "on the quasi-cubic site of C", "HSE06": -269.0, "DD-PBE0": -254.0, "r²SCAN": -289.0, "PBEsol": -223.0}, {"member": "F_C, S = 1/2", "note": "on the quasi-cubic site of C; its spin is spread widely. In PBEsol this coupling differs between the one k-point and a mesh by 17% of the larger.", "HSE06": -107.0, "DD-PBE0": -106.0, "r²SCAN": -108.0, "PBEsol": -101.0}, {"member": "F_i, S = 1/2", "note": "never the lowest charge", "HSE06": -49.0, "DD-PBE0": -50.7, "r²SCAN": -52.1, "PBEsol": -54.2}, {"member": "Ga_Si, S = 1/2", "note": "on the quasi-cubic site of Si", "HSE06": -64.7, "DD-PBE0": -66.4, "r²SCAN": -68.1, "PBEsol": -69.9}, {"member": "H_i, S = 1/2", "note": "never the lowest charge", "HSE06": -90.7, "DD-PBE0": -84.0, "r²SCAN": -99.0, "PBEsol": -71.4}, {"member": "N_C, S = 1/2", "note": "on the quasi-cubic site of C; never the lowest charge", "HSE06": -335.0, "DD-PBE0": -321.0, "r²SCAN": -337.0, "PBEsol": -293.0}, {"member": "N_i, S = 1/2", "note": "never the lowest charge", "HSE06": -120.0, "DD-PBE0": -119.0, "r²SCAN": -126.0, "PBEsol": -116.0}, {"member": "P_C, S = 1/2", "note": "on the quasi-cubic site of C; its one k-point may be rough; never the lowest charge; its spin is spread widely. In PBEsol this coupling differs between the one k-point and a mesh by 20% of the larger.", "HSE06": -141.0, "DD-PBE0": -131.0, "r²SCAN": -158.0, "PBEsol": -111.0}, {"member": "P_Si, S = 1/2", "note": "on the hexagonal site of Si; never the lowest charge. In PBEsol this coupling differs between the one k-point and a mesh by 23% of the larger.", "HSE06": -31.8, "DD-PBE0": -32.3, "r²SCAN": -31.0, "PBEsol": -34.8}, {"member": "Sc_Si, S = 1/2", "note": "on the quasi-cubic site of Si", "HSE06": -43.8, "DD-PBE0": -43.3, "r²SCAN": -46.6, "PBEsol": -40.6}], "agreement": {"margin": 1.0, "all methods": {"on_each_member's_sign": {"agree": 14, "disagree": 0}, "on_each_pair's_order": {"agree": 88, "disagree": 3}}, "DD-PBE0 against HSE06": {"on_each_member's_sign": {"agree": 14, "disagree": 0}, "on_each_pair's_order": {"agree": 91, "disagree": 0}, "mean_difference": 3.56, "mean_absolute_difference_as_percent_of_the_mean_size": 4.2, "mean_absolute_difference_in_changes_between_members_as_percent_of_their_mean_size": 6.5}, "r²SCAN against HSE06": {"on_each_member's_sign": {"agree": 14, "disagree": 0}, "on_each_pair's_order": {"agree": 89, "disagree": 2}, "mean_difference": -5.29, "mean_absolute_difference_as_percent_of_the_mean_size": 4.8, "mean_absolute_difference_in_changes_between_members_as_percent_of_their_mean_size": 6.0}, "PBEsol against HSE06": {"on_each_member's_sign": {"agree": 14, "disagree": 0}, "on_each_pair's_order": {"agree": 90, "disagree": 1}, "mean_difference": 10.7, "mean_absolute_difference_as_percent_of_the_mean_size": 12.8, "mean_absolute_difference_in_changes_between_members_as_percent_of_their_mean_size": 19.7}}}]}